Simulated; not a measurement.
{"series": "O replaced by 2 X (0.8 per nm²), on bare amorphous HfO₂", "what_changes": "the halogen X", "about": "These values are gathered from the members' own records, and the series may have further members that aren't given here. A pair of members is compared in the methods that have both. The methods disagree on it if two put it in opposite orders, each by more than any stated margin, and it's otherwise too close to tell if one is within that margin. Signs are counted likewise. A percentage is null where the mean size is within the margin. Agreement between methods doesn't show that they're right.", "quantities": [{"quantity": "the mean energy of O(surface) + 2 HX(g) → 2 X(surface) + H₂O(g), in eV", "methods_and_checks": ["r²SCAN+rVV10, on the lowest structures that a search on learned potentials and DFT's relaxations found. A mean or a change counts from the starting surface. RPBE, rev-vdW-DF2 and HSE06 are single points on the r²SCAN+rVV10 structures and lattice, and of those only rev-vdW-DF2 has dispersion. The cell keeps the untreated lattice, so a modified layer can be strained. Energies have no zero-point, thermal or spin–orbit terms, and none is a barrier. These values haven't been checked against measurements."], "members": [{"member": "F", "note": "The added atoms lie on the surface, and break none of its back bonds.", "r²SCAN+rVV10": -3.09, "RPBE": -2.4, "rev-vdW-DF2": -2.78, "HSE06": -2.85}, {"member": "Cl", "note": "The added atoms lie on the surface, and break none of its back bonds. New bonds among the surface's own atoms: 1 Hf–O.", "r²SCAN+rVV10": -2.87, "RPBE": -1.84, "rev-vdW-DF2": -2.51, "HSE06": -2.55}, {"member": "Br", "note": "The added atoms lie on the surface, and break none of its back bonds. New bonds among the surface's own atoms: 1 Hf–O.", "r²SCAN+rVV10": -2.91, "RPBE": -1.75, "rev-vdW-DF2": -2.5, "HSE06": -2.54}], "agreement": {"margin": 0.03, "all methods": {"on_each_member's_sign": {"agree": 3, "disagree": 0}, "on_each_pair's_order": {"agree": 2, "disagree": 1}}, "RPBE against r²SCAN+rVV10": {"on_each_member's_sign": {"agree": 3, "disagree": 0}, "on_each_pair's_order": {"agree": 2, "disagree": 1}, "mean_difference": 0.96, "mean_absolute_difference_as_percent_of_the_mean_size": 32.5, "mean_absolute_difference_in_changes_between_members_as_percent_of_their_mean_size": 213.6}, "rev-vdW-DF2 against r²SCAN+rVV10": {"on_each_member's_sign": {"agree": 3, "disagree": 0}, "on_each_pair's_order": {"agree": 2, "disagree": 0, "too_close_to_tell": 1}, "mean_difference": 0.36, "mean_absolute_difference_as_percent_of_the_mean_size": 12.2, "mean_absolute_difference_in_changes_between_members_as_percent_of_their_mean_size": 45.5}, "HSE06 against r²SCAN+rVV10": {"on_each_member's_sign": {"agree": 3, "disagree": 0}, "on_each_pair's_order": {"agree": 2, "disagree": 0, "too_close_to_tell": 1}, "mean_difference": 0.31, "mean_absolute_difference_as_percent_of_the_mean_size": 10.5, "mean_absolute_difference_in_changes_between_members_as_percent_of_their_mean_size": 59.1}}}, {"quantity": "the rise of the vacuum level over the slab's inside, in eV", "methods_and_checks": ["r²SCAN+rVV10, on the lowest structures that a search on learned potentials and DFT's relaxations found. A mean or a change counts from the starting surface. RPBE, rev-vdW-DF2 and HSE06 are single points on the r²SCAN+rVV10 structures and lattice, and of those only rev-vdW-DF2 has dispersion. The cell keeps the untreated lattice, so a modified layer can be strained. Energies have no zero-point, thermal or spin–orbit terms, and none is a barrier. These values haven't been checked against measurements."], "members": [{"member": "F", "r²SCAN+rVV10": 0.3, "RPBE": 0.29, "rev-vdW-DF2": 0.28, "HSE06": 0.32}, {"member": "Cl", "r²SCAN+rVV10": 0.5, "RPBE": 0.51, "rev-vdW-DF2": 0.46, "HSE06": 0.52}, {"member": "Br", "r²SCAN+rVV10": 0.52, "RPBE": 0.52, "rev-vdW-DF2": 0.46, "HSE06": 0.54}], "agreement": {"margin": 0.03, "all methods": {"on_each_member's_sign": {"agree": 3, "disagree": 0}, "on_each_pair's_order": {"agree": 2, "disagree": 0, "too_close_to_tell": 1}}, "RPBE against r²SCAN+rVV10": {"on_each_member's_sign": {"agree": 3, "disagree": 0}, "on_each_pair's_order": {"agree": 2, "disagree": 0, "too_close_to_tell": 1}, "mean_difference": 0.0, "mean_absolute_difference_as_percent_of_the_mean_size": 1.5, "mean_absolute_difference_in_changes_between_members_as_percent_of_their_mean_size": 9.1}, "rev-vdW-DF2 against r²SCAN+rVV10": {"on_each_member's_sign": {"agree": 3, "disagree": 0}, "on_each_pair's_order": {"agree": 2, "disagree": 0, "too_close_to_tell": 1}, "mean_difference": -0.04, "mean_absolute_difference_as_percent_of_the_mean_size": 9.1, "mean_absolute_difference_in_changes_between_members_as_percent_of_their_mean_size": 18.2}, "HSE06 against r²SCAN+rVV10": {"on_each_member's_sign": {"agree": 3, "disagree": 0}, "on_each_pair's_order": {"agree": 2, "disagree": 0, "too_close_to_tell": 1}, "mean_difference": 0.02, "mean_absolute_difference_as_percent_of_the_mean_size": 4.5, "mean_absolute_difference_in_changes_between_members_as_percent_of_their_mean_size": 0.0}}}]}